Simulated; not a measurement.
{"series": "Ordered monolayers: R = dodecyl; bare tetragonal SrTiO₃(001), TiO₂-ended; 3.30 molecules per nm²", "what_changes": "the head", "about": "These values are gathered from the members' own records, and the series may have further members that aren't given here. A pair of members is compared in the methods that have both. The methods disagree on it if two put it in opposite orders, each by more than any stated margin, and it's otherwise too close to tell if one is within that margin. Signs are counted likewise. A percentage is null where the mean size is within the margin. Agreement between methods doesn't show that they're right.", "quantities": [{"quantity": "the energy of the equation, per molecule, in eV", "methods_and_checks": ["Plane-wave PAW DFT in VASP 6.6.1, at 0 K with no vibrations. rev-vdW-DF2 relaxed the structures, and r²SCAN+rVV10, optB88-vdW and BEEF-vdW are single points on those. These calculations missed our marks against measured monolayers, as their changes of work function are off by 69 to 87%, mostly too negative, and their energies are unchecked. A second, harder search of 55 random layers found a packing over 0.1 eV lower for 3 of them, by up to 0.3 eV (16%). It moved their changes of work function, which depend strongly on the packing, by about 0.14 eV (12%) on average, and by up to 1.6 eV."], "members": [{"member": "R–COOH → RCOO* + H*", "rev-vdW-DF2": -3.1, "r²SCAN+rVV10": -3.35, "optB88-vdW": -3.62, "BEEF-vdW": -2.67}, {"member": "R–NH₂ → RNH₂*", "rev-vdW-DF2": -2.08, "r²SCAN+rVV10": -2.2, "optB88-vdW": -2.55, "BEEF-vdW": -1.7}, {"member": "R–OH → RO* + H*", "rev-vdW-DF2": -2.37, "r²SCAN+rVV10": -2.54, "optB88-vdW": -2.85, "BEEF-vdW": -2.01}, {"member": "R–PO(OH)₂ → RPO₃H* + H*", "rev-vdW-DF2": -4.04, "r²SCAN+rVV10": -4.39, "optB88-vdW": -4.61, "BEEF-vdW": -3.46}, {"member": "R–SH → RS* + H*", "rev-vdW-DF2": -1.89, "r²SCAN+rVV10": -2.03, "optB88-vdW": -2.36, "BEEF-vdW": -1.62}, {"member": "R–SO₃H → RSO₃* + H*", "rev-vdW-DF2": -3.64, "r²SCAN+rVV10": -3.96, "optB88-vdW": -4.2, "BEEF-vdW": -3.11}], "agreement": {"margin": 0.1, "all methods": {"on_each_member's_sign": {"agree": 6, "disagree": 0}, "on_each_pair's_order": {"agree": 14, "disagree": 0, "too_close_to_tell": 1}}, "r²SCAN+rVV10 against rev-vdW-DF2": {"on_each_member's_sign": {"agree": 6, "disagree": 0}, "on_each_pair's_order": {"agree": 15, "disagree": 0}, "mean_difference": -0.225, "mean_absolute_difference_as_percent_of_the_mean_size": 7.9, "mean_absolute_difference_in_changes_between_members_as_percent_of_their_mean_size": 11.0}, "optB88-vdW against rev-vdW-DF2": {"on_each_member's_sign": {"agree": 6, "disagree": 0}, "on_each_pair's_order": {"agree": 15, "disagree": 0}, "mean_difference": -0.512, "mean_absolute_difference_as_percent_of_the_mean_size": 17.9, "mean_absolute_difference_in_changes_between_members_as_percent_of_their_mean_size": 5.0}, "BEEF-vdW against rev-vdW-DF2": {"on_each_member's_sign": {"agree": 6, "disagree": 0}, "on_each_pair's_order": {"agree": 14, "disagree": 0, "too_close_to_tell": 1}, "mean_difference": 0.425, "mean_absolute_difference_as_percent_of_the_mean_size": 14.9, "mean_absolute_difference_in_changes_between_members_as_percent_of_their_mean_size": 13.1}}}, {"quantity": "the change of work function, in eV", "methods_and_checks": ["Plane-wave PAW DFT in VASP 6.6.1, at 0 K with no vibrations. rev-vdW-DF2 relaxed the structures, and r²SCAN+rVV10, optB88-vdW and BEEF-vdW are single points on those. These calculations missed our marks against measured monolayers, as their changes of work function are off by 69 to 87%, mostly too negative, and their energies are unchecked. A second, harder search of 55 random layers found a packing over 0.1 eV lower for 3 of them, by up to 0.3 eV (16%). It moved their changes of work function, which depend strongly on the packing, by about 0.14 eV (12%) on average, and by up to 1.6 eV."], "members": [{"member": "R–COOH → RCOO* + H*", "rev-vdW-DF2": -0.95, "r²SCAN+rVV10": -0.9, "optB88-vdW": -0.94, "BEEF-vdW": -0.89}, {"member": "R–NH₂ → RNH₂*", "rev-vdW-DF2": -2.24, "r²SCAN+rVV10": -2.25, "optB88-vdW": -2.25, "BEEF-vdW": -2.25}, {"member": "R–OH → RO* + H*", "rev-vdW-DF2": -0.65, "r²SCAN+rVV10": -0.54, "optB88-vdW": -0.64, "BEEF-vdW": -0.59}, {"member": "R–PO(OH)₂ → RPO₃H* + H*", "rev-vdW-DF2": -0.9, "r²SCAN+rVV10": -0.83, "optB88-vdW": -0.89, "BEEF-vdW": -0.84}, {"member": "R–SH → RS* + H*", "rev-vdW-DF2": 0.2, "r²SCAN+rVV10": 0.36, "optB88-vdW": 0.21, "BEEF-vdW": 0.26}, {"member": "R–SO₃H → RSO₃* + H*", "rev-vdW-DF2": -1.12, "r²SCAN+rVV10": -1.06, "optB88-vdW": -1.12, "BEEF-vdW": -1.03}], "agreement": {"margin": 0.3, "all methods": {"on_each_member's_sign": {"agree": 5, "disagree": 0, "too_close_to_tell": 1}, "on_each_pair's_order": {"agree": 10, "disagree": 0, "too_close_to_tell": 5}}, "r²SCAN+rVV10 against rev-vdW-DF2": {"on_each_member's_sign": {"agree": 5, "disagree": 0, "too_close_to_tell": 1}, "on_each_pair's_order": {"agree": 10, "disagree": 0, "too_close_to_tell": 5}, "mean_difference": 0.0733, "mean_absolute_difference_as_percent_of_the_mean_size": 7.6, "mean_absolute_difference_in_changes_between_members_as_percent_of_their_mean_size": 7.6}, "optB88-vdW against rev-vdW-DF2": {"on_each_member's_sign": {"agree": 5, "disagree": 0, "too_close_to_tell": 1}, "on_each_pair's_order": {"agree": 10, "disagree": 0, "too_close_to_tell": 5}, "mean_difference": 0.005, "mean_absolute_difference_as_percent_of_the_mean_size": 0.8, "mean_absolute_difference_in_changes_between_members_as_percent_of_their_mean_size": 1.0}, "BEEF-vdW against rev-vdW-DF2": {"on_each_member's_sign": {"agree": 5, "disagree": 0, "too_close_to_tell": 1}, "on_each_pair's_order": {"agree": 10, "disagree": 0, "too_close_to_tell": 5}, "mean_difference": 0.0533, "mean_absolute_difference_as_percent_of_the_mean_size": 5.6, "mean_absolute_difference_in_changes_between_members_as_percent_of_their_mean_size": 3.7}}}]}